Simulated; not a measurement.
{"property": "segregation of a dopant, solute or vacancy to a planar fault", "host": "InN", "host_structure": "wurtzite", "fault": "I2 stacking fault on (0 0 0 1)", "guest": "B on a site of In, neutral", "series": ["Guests on sites of In at the I2 stacking fault on (0 0 0 1) in wurtzite InN"], "definition": "A segregation energy is that of the cell with the guest at a site, less that with it at the reference, 11.1 Å from the fault's middle. A negative one means that the fault binds the guest. The record is for this charge alone, which needn't be the stable one.", "method": "r²SCAN, with plane waves and PAW, in a fixed periodic cell of 192 sites, in which the faults lie 23 Å apart and the guest 12.3 Å from its images. The learned potential PET-MAD, which knows no charge, relaxed 24 starts, with the guest or its neighbours pushed off each site. r²SCAN relaxed every atom, from each ideal site and from a form off it, and from six pushes of the guest or a neighbour, shaken and without symmetry. The plane waves faded out smoothly about a cutoff of 510 eV, with Gaussian smearing of 0.01 eV, and energies are taken to zero width. The k-mesh was 2×2×1, shifted off Γ. The DFT code's search for lower electronic states ran on each final structure, and included magnetic ones. HSE06 and PBEsol repeated the main sites as single points on r²SCAN's structures, at 480 and 480 eV. The structures were scaled by 0.998 for PBEsol, which brings the pure host to that functional's own volume. There is no spin–orbit coupling, and no vibration or temperature. Neighbours are listed out to 2.64 Å, or to 1.22 times the nearest one's distance if that is more.", "known_errors": "No segregation energy has been checked against a measurement. Wider or longer cells moved ten guests' energies by 0.003 eV (3%) on average, and at most by 0.019. A search with about three times the starts, and harder shakes, changed one of 32 cases drawn at random by over 0.01 eV: an interstitial H, by 0.08. None of those guests had a lone pair.", "doubts": ["Some of these results are doubtful; see the notes after them."], "segregation_energy_on_the_site_nearest_the_fault's_middle_eV": {"r2SCAN": 0.058, "HSE06": 0.134, "PBEsol": -0.136}, "agreement": "The methods disagree on the sign. They span 0.27, or 247% of their mean size.", "lowest_site_near_the_fault": {"height_ang": -5.39, "segregation_energy_eV": {"r2SCAN": -0.008, "HSE06": -0.007, "PBEsol": -0.011}}, "sites": [{"height_ang": 0.35, "segregation_energy_eV": {"r2SCAN": 0.058, "HSE06": 0.134, "PBEsol": -0.136}, "r2SCAN": {"without_the_guest": {"stacking": "cubic", "neighbours_ang": "3 N at 2.166, 1 N at 2.174", "bader_charge_e": 1.54}, "neighbours_ang": "1 N at 1.673, 3 N at 1.691", "move_off_the_site_ang": 0.02, "bader_charge_e": 2.15, "gap_on_a_mesh_that_misses_the_band_edges_eV": 1.12}}, {"height_ang": -2.53, "segregation_energy_eV": {"r2SCAN": 0.043, "HSE06": 0.113, "PBEsol": -0.153}, "r2SCAN": {"without_the_guest": {"stacking": "cubic", "neighbours_ang": "3 N at 2.164, 1 N at 2.174", "bader_charge_e": 1.55}, "neighbours_ang": "1 N at 1.675, 3 N at 1.690", "move_off_the_site_ang": 0.02, "bader_charge_e": 2.15, "gap_on_a_mesh_that_misses_the_band_edges_eV": 1.16}}, {"height_ang": 3.22, "segregation_energy_eV": {"r2SCAN": 0.004}, "r2SCAN": {"without_the_guest": {"stacking": "hexagonal", "neighbours_ang": "4 N at 2.165", "bader_charge_e": 1.54}, "neighbours_ang": "3 N at 1.547", "move_off_the_site_ang": 0.56, "bader_charge_e": 2.22, "gap_on_a_mesh_that_misses_the_band_edges_eV": 0.99}}, {"height_ang": -5.39, "segregation_energy_eV": {"r2SCAN": -0.008, "HSE06": -0.007, "PBEsol": -0.011}, "r2SCAN": {"without_the_guest": {"stacking": "hexagonal", "neighbours_ang": "3 N at 2.163, 1 N at 2.168", "bader_charge_e": 1.55}, "neighbours_ang": "3 N at 1.546", "move_off_the_site_ang": 0.56, "bader_charge_e": 2.22, "gap_on_a_mesh_that_misses_the_band_edges_eV": 0.88}}, {"height_ang": 8.95, "segregation_energy_eV": {"r2SCAN": -0.001}, "r2SCAN": {"without_the_guest": {"stacking": "hexagonal", "neighbours_ang": "3 N at 2.163, 1 N at 2.168", "bader_charge_e": 1.55}, "neighbours_ang": "3 N at 1.546", "move_off_the_site_ang": 0.56, "bader_charge_e": 2.22, "gap_on_a_mesh_that_misses_the_band_edges_eV": 0.9}}, {"height_ang": -11.12, "role": "the reference", "stands_at_eV": 0.0, "r2SCAN": {"without_the_guest": {"stacking": "hexagonal", "neighbours_ang": "3 N at 2.163, 1 N at 2.168", "bader_charge_e": 1.55}, "neighbours_ang": "3 N at 1.546", "move_off_the_site_ang": 0.56, "bader_charge_e": 2.22, "gap_on_a_mesh_that_misses_the_band_edges_eV": 0.87}}], "change_in_the_fault's_energy_for_each_percent_of_those_sites_mJ_per_m2": {"about": "It's an estimate for dilute guests spread at random, with no segregation. One part sums the energies on the 4 atomic planes of In nearest the fault, and is uncertain by about 0.3, from the reference alone. The other is from the fault's own stress, as each per cent changes the lattice by −0.2%, taken as alike along all axes.", "r2SCAN": -0.7, "its_parts": {"from_the_sites": 1.4, "from_the_lattice": -2.2}}, "relaxation_volume_at_the_reference_from_the_cell's_pressure_r2SCAN_ang3": -18.7, "clean_fault_r2SCAN": {"energy_mJ_per_m2": 83.4, "expansion_along_the_normal_ang": 0.038, "volume_for_each_site_ang3": 15.62}, "perfect_crystal_r2SCAN": {"space_group": "P6_3mc (186)", "unstrained_cell_to_which_the_indices_refer": {"a_ang": 3.548, "b_ang": 3.548, "c_ang": 5.722, "alpha": 90.0, "beta": 90.0, "gamma": 120.0}, "bulk_modulus_at_fixed_shape_and_sites_GPa": 140, "unstrained_gap_eV": 0.08}, "structures_r2SCAN": {"about": "The atoms are those nearest the guest, in Å from it, with z along the fault's normal.", "cell_ang": [[10.643, -6.145, 0.0], [0.0, 12.289, 0.0], [-1.774, -1.024, 22.926]], "at_a_height_of_0.35_ang": ["B 0.000 0.000 0.000", "N 0.000 0.000 1.673", "N -1.381 -0.797 -0.560", "N 0.001 1.597 -0.560", "N 1.383 -0.798 -0.560", "In -1.705 0.985 2.728", "In 0.001 -1.970 2.728", "In 1.706 0.985 2.727", "In -1.692 -0.977 -2.774", "In 0.001 1.956 -2.774", "In 1.694 -0.977 -2.774", "In -1.697 -2.961 -0.017", "In -3.413 0.011 -0.017", "In 1.699 -2.962 -0.017", "In -1.715 2.952 -0.018", "In 1.717 2.952 -0.018", "In 3.415 0.011 -0.018"], "at_the_reference": ["B 0.000 0.000 0.000", "N 0.302 0.174 1.503", "N 0.340 -1.351 -0.673", "N -1.000 0.970 -0.673", "N 2.296 1.325 -0.887", "In -1.339 -2.764 -0.173", "In -3.064 0.222 -0.173", "In 0.412 -1.770 2.584", "In -1.327 1.242 2.584", "In 0.460 -1.654 -2.925", "In -1.203 1.225 -2.925", "In 2.178 -2.641 -0.172", "In -1.199 3.206 -0.172", "In 2.130 1.229 2.436", "N -3.114 -1.798 -0.886", "N -1.360 -2.831 1.982", "N -3.132 0.237 1.981", "N 0.526 0.304 -3.769", "In 2.280 1.316 -2.994"]}, "notes_on_the_results": {"doubts": ["The lowest form found isn't the same at every site, so a lower one may have been missed at some.", "The guest or a neighbour lies off its site at the reference, and some sites have another form or direction, which feels its images differently. In five such cases, the DFT code's r²SCAN energies in a cell with twice the sites differed by 0.01 to 0.04 eV (2 to 28%) at the main site, and by up to 0.09 eV at others."]}, "run_times": ["r²SCAN relaxation of the perfect crystal, in the DFT code (4 atoms): 14 s on 8 vCPUs (AMD EPYC).", "r²SCAN relaxation of a fault, with single points of it and of the perfect crystal, in the DFT code (16 atoms): 78 s on 16 vCPUs (AMD EPYC).", "a search of a guest's sites and forms on the learned potential PET-MAD (192 atoms): 107 s on 16 vCPUs (Intel Xeon).", "r²SCAN runs of the wide cell without a guest, in the DFT code, 2 runs (192 atoms): 26 to 160 s each on 16 vCPUs (AMD EPYC, Intel Xeon).", "r²SCAN relaxation and single point of a guest at one site, in the DFT code, 48 runs (192 atoms): 300 to 2,142 s each on 16 vCPUs (AMD EPYC, AMD EPYC 9R45, Intel Xeon).", "HSE06 single points on r²SCAN's structures, in the DFT code (192 atoms): 95 s on one H100.", "PBEsol search for the perfect crystal's volume, in the DFT code (4 atoms): 5 s on 8 vCPUs (AMD EPYC).", "PBEsol single points on r²SCAN's structures, in the DFT code, 4 runs (192 atoms): 192 to 420 s each on 16 vCPUs (AMD EPYC, Intel Xeon Platinum 8488C)."]}